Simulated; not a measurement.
{"title": "K dissolved in NbB₂", "series": ["Guests in NbB₂, on the Nb site", "K in conducting borides, oxides and phosphides, on a metal's site"], "method": "Plane-wave PAW DFT in our DFT code, in a neutral periodic cell of the ideal crystal, of fixed size, at 0 K, with no zero-point energy or spin–orbit coupling. The learned potential PET-OMat-S 1.0 proposed starting structures, and gives none of the values. r²SCAN relaxed them with quicker settings: a 2×2×2 k-mesh, a smearing of 0.2 eV, coarser grids, larger cores for a host's late metals, and plane waves that fade out around 390 eV. r²SCAN's energies are single points at those structures, on a 6×6×5 mesh (interpolated from a coarser one) with that cutoff at 390 eV and a search for lower electronic and magnetic states, and are extrapolated from a smearing of 0.1 eV to none. PBEsol, RPBE and optB86b-vdW gave single points on the coarse mesh, with spin only where r²SCAN has moments and with those structures stretched to each one's own lattice, and take r²SCAN's correction for the mesh.", "definitions": "A solution energy is that of putting one guest atom in the crystal, and is positive where that costs energy. The guest comes from body-centred cubic K. A removed host atom joins its own pure element (body-centred cubic Nb; α-rhombohedral B), so energies for different sites aren't for one equilibrium. A relaxation volume is by how much the defect would swell the crystal at a fixed shape (which the bulk modulus also assumes), from the cell's pressure. The strain energy is roughly what that swelling would take off the solution energy, and hasn't been taken off.", "known_errors": "These solution energies haven't been checked against measurements. In tests, a final mesh 1.6 times as dense moved 9 solution energies by 0.03 eV on average (0.9% of their size, and 0.06 eV at most). Cells of twice the size moved 15 solution energies by 0.05 eV on average (1.4% of their size, and 0.19 eV at most). VASP in our DFT code's place moved 9 solution energies by 0.01 eV on average (0.3% of their size, and 0.03 eV at most).", "host": {"name": "NbB₂", "structure": "AlB₂ type", "space_group": "P6/mmm (191)", "r²SCAN lattice constants, Å": [3.102, 3.102, 3.324], "r²SCAN bulk modulus, GPa": 297, "supercell": "192 sites, at least 12.41 Å from their images", "formation energy, eV per atom": {"r²SCAN": -0.75, "PBEsol": -0.79, "RPBE": -0.71, "optB86b-vdW": -0.74}, "r²SCAN mean Bader charges, e": {"Nb": 1.42, "B": -0.71}}, "sites": {"on the Nb site": {"solution energy, eV": {"against pure Nb": {"r²SCAN": 5.33, "PBEsol": 5.36, "RPBE": 5.62, "optB86b-vdW": 4.98}}, "agreement": "r²SCAN, PBEsol, RPBE and optB86b-vdW put it from 4.98 to 5.62 eV, a spread of 12% of r²SCAN's value.", "in r²SCAN": {"guest's nearest atoms' distances, Å": {"B": [2.5, 2.5, 2.5, 2.5, 2.5, 2.5, 2.5, 2.5, 2.5, 2.5, 2.5, 2.5], "Nb": [3.12, 3.12, 3.12, 3.12, 3.12, 3.12]}, "guest's Bader charge, e": 0.48, "guest's Bader volume, Å³": 10.9, "guest's moment, μB": 0.0, "relaxation volume, Å³": 6.7, "those distances in the perfect crystal, Å": {"B": [2.44, 2.44, 2.44, 2.44, 2.44, 2.44, 2.44, 2.44, 2.44, 2.44, 2.44, 2.44], "Nb": [3.1, 3.1, 3.1, 3.1, 3.1, 3.1]}, "guest's distance from the site, Å": 0.0, "largest move of a host atom, Å": 0.06, "strain energy of the fixed cell, eV": 0.02, "atoms around the guest (x y z from it, Å)": "B -1.57 -0.91 -1.72; B -1.57 -0.91 1.72; B 1.57 0.91 -1.72; B 1.57 0.91 1.72; B 1.57 -0.91 -1.72; B -1.57 0.91 -1.72; B -1.57 0.91 1.72; B 0.00 -1.81 1.72; B 0.00 1.81 1.72; B 1.57 -0.91 1.72; B 0.00 -1.81 -1.72; B 0.00 1.81 -1.72; Nb 3.12 0.00 0.00; Nb -1.56 -2.70 0.00; Nb -3.12 0.00 0.00; Nb -1.56 2.70 0.00; Nb 1.56 -2.70 0.00; Nb 1.56 2.70 0.00; Nb 0.00 0.00 3.37; Nb 0.00 0.00 -3.37"}}}, "notes_on_the_results": {"doubts": ["In r²SCAN this ideal crystal would gain by forming vacancies at any chemical potentials, so a real one probably differs from it, and nothing is given for an equilibrium."]}, "run_times": ["r²SCAN relaxation of the perfect supercell, in our DFT code (192 atoms): 84 s on 16 vCPUs (AMD EPYC).", "r²SCAN single points at the full cutoff, on the fine mesh with a search for lower electronic states, and on the coarse mesh, in our DFT code (192 atoms): 821 s on 16 vCPUs (AMD EPYC).", "single points in PBEsol, RPBE, optB86b-vdW, in our DFT code (192 atoms): 158 s on 8 vCPUs (AMD EPYC).", "relaxations of a reference crystal or molecule in each functional, in our DFT code, 8 runs (1 to 36 atoms): 5 to 49 s each on 8 vCPUs (AMD EPYC).", "a search for single sites' forms with the learned potential PET-OMat-S 1.0, which only proposes structures (192 atoms): 75 s on 4 vCPUs (AMD EPYC).", "r²SCAN relaxations of one site, in our DFT code (192 atoms): 159 s on 8 vCPUs (AMD EPYC 9755).", "r²SCAN single points at the full cutoff, on the fine mesh with a search for lower electronic states, and on the coarse mesh, in our DFT code (192 atoms): 31 s on one H100.", "single points in PBEsol, RPBE, optB86b-vdW, in our DFT code (192 atoms): 13 s on one H100."]}